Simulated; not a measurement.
{"film": "amorphous In–Ga–Zn oxide (In:Ga:Zn = 2:3:1)", "defect": "one added Cl", "series": "Added Cl atoms in amorphous In–Ga–Zn oxide (In:Ga:Zn = 2:3:1), from site to site", "method": "Plane-wave PAW DFT in our DFT code, at the one k-point (¼, ¼, ¼) and at the film's own fixed lattice. r²SCAN found the structures, with the middle of a smooth cutoff at 330 eV in the searches and then at 540 eV. HSE06, DD-PBE0 and HISS are single points at those structures, at 510 eV. DD-PBE0 has 1/ε∞ = 0.282 of exact exchange, by the film's calculated ε∞, and HISS is a double range-separated hybrid. An even number of electrons was relaxed without spin, and then tested for a lower magnetic state in r²SCAN, but not in the hybrids. \"HSE06, relaxed\" is no single point, but has each structure converged again in HSE06. At each charge DFT relaxed starting structures about the site. Where a first round of those gave a form of the wanted sort, with an even number of electrons, a learned potential proposed more. The lowest form of that sort was taken, which needn't be the lowest in the cell. Where hops were searched, it then settled, step by step, into any lower minimum that it reaches with its charge kept, either over less than 0.2 eV or, if that minimum is no hop away, by a way no higher than its lowest hop. The film wasn't annealed about it. Only the ion Cl⁻ was searched, between the film's atoms or in the place of an O that it pushes out. The first starts lay within about 3.5 Å of the chosen O, and were followed wherever they relaxed to. A hop moves the defect by over 1.5 Å, or changes which anions are bonded to each other. It keeps its charge all the way, and in r²SCAN has a barrier back of at least 0.15 eV. Ways on which the charge leaves for a band weren't aimed at, and don't count. A move of under 2.5 Å counts only if the ion both loses a metal and gains one. Changing places with an O was hardly searched. A hop may only cross the void that it's in, and leaving that can take several times as much, so the lowest doesn't show how mobile it is. A hop's barrier is r²SCAN's highest saddle over the start, with no zero-point energy or correction for images. Where it has several, those within 0.1 eV of that one were tested too, and some lower ones, as where its prefactor is large. Its rate adds the waiting time over any of them that lengthens the wait by a quarter or more in some method. An untested one may still be the slowest. A rate is along that one way, and counts no time in any minimum but the start. A hop's end may fall further. A single hop may be undone, so these aren't the activation energies of diffusion. Climbing-image nudged elastic bands (NEBs) ran towards the likeliest neighbouring minima. A saddle was sought at each hump, and any that converged was relaxed down both sides, until saddles, or NEBs with no hump, joined the two ends, or a few rounds had run. The lowest hops found are given, with each sort of end in turn. Rates are from harmonic transition-state theory with quantum modes and no thermal expansion, times Skodje and Truhlar's tunnelling factor for a parabolic barrier. A prefactor is one saddle's rate divided by exp(−barrier/kT), so it includes the zero-point energy, which the barrier leaves out. Every method's rate has r²SCAN's prefactor, in which any other mode within 15 cm⁻¹ of zero counts as 15. The modes are the whole cell's, at the lower cutoff. Structures and charges are r²SCAN's. A way that was still unjoined after a few rounds of NEBs was dropped, unless those put it under every joined hop, in which case more were run. In, Ga and Zn count as bonded to O, F or N within 2.65, 2.35 and 2.5 Å, and to Cl within 0.35 more. Two anions are bonded within 2.1 Å, or 2.3 with Cl. A metal's count of O leaves out an added O₂. Its bond to O is broken or made if it passes that length by 0.15 Å on both sides.", "film's_making": "The film is modelled by 8 cubic, periodic and stoichiometric cells of 174 atoms, with no surface and no hydrogen of their own. A learned potential cooled each from a melt, at 10 K/ps from 1,900 to 700 K, at no pressure. r²SCAN relaxed the cells to zero pressure, though a cube keeps a shear stress of about 1 GPa, and aged them: it put a vacancy (neutral, and +2) or a proton at each O, or a hydride beside each metal atom, relaxed, undid that and relaxed again, and kept any form that was over 0.04 eV lower with no O–O or metal–metal bond. A wider search can still find lower ones. A sputtered or ALD film isn't made so, and its structure may differ.", "known_errors": "At 14 sites of seven such defects in two compositions, r²SCAN's search was repeated with about twice the starts and paths. Two, of F and Cl in an O's place, found lower starts and hadn't ended. Of the others' 14 lowest barriers, eight stayed within 0.05 eV, and six fell, by 3 to 23%, so a lower hop is often missed. Converged again in cells four times as large, in r²SCAN at the lower cutoff, 13 barriers moved by 0.06 eV (root mean square; 4% of their mean), and one of them by about 20%. Another, which moves 26 atoms, didn't converge there. At the same structures, 94 r²SCAN barriers, none of them O₂'s, differed in VASP by 0.05 eV (root mean square; 4% of their mean), and the oxide ion's by 9%. Against the RPA at the same structures, 131 barriers of F, Cl, N₂ and the oxide ion differed by 8% in r²SCAN, 4% in HSE06, 5% in DD-PBE0 and 14% in HISS (root mean squares, over their mean of 1.3 eV). These defects' prefactors weren't tested, and nor was the harmonic approximation.", "lab_check": "We know of no measured barrier or rate that is surely this defect's, so these values are unchecked.", "cell": {"atoms": "In24 Ga36 Zn12 O102", "side_Å": 12.95, "film's_density_g/cm³": 5.81}, "site": "cell 5, site 104, an O that was chosen at random, apart from its cell's others", "charges": [{"charge": "−1", "start": {"it_is": "a chloride ion", "its_anions": [{"atom": "Cl", "its_metals_(and_how_many_O_each_has)": "Zn at 2.30 Å (4 O), Zn at 2.41 Å (4 O), Ga at 2.58 Å (4 O)", "Bader_charge_e": -0.68}]}, "search": "21 relaxations at neighbouring places, 30 NEBs and 24 saddles, some of which may be the same", "hops": [{"hop": "Cl moves to another place", "its_move_Å": 2.39, "its_metals": {"kept": "Zn", "lost": "GaZn", "gained": "Ga2"}, "saddles_on_the_way": 1, "film's_change": {"furthest_move": "Cl by 2.39 Å", "move_over_0.5_Å": "1 Cl, 7 O and 1 Zn", "bonds_broken": "3 In–O, 1 Ga–O and 1 Zn–O", "bonds_made": "1 In–O, 3 Ga–O and 1 Zn–O"}, "saddle": {"its_unstable_mode_moves_most": "Cl", "its_anions": [{"atom": "Cl", "its_metals_(and_how_many_O_each_has)": "Zn at 2.24 Å (3 O), Zn at 2.47 Å (4 O), Ga at 2.67 Å (4 O)", "Bader_charge_e": -0.67}], "atoms_within_3.5_Å_of_the_moving_Cl_xyz": "Cl 0.00 0.00 0.00; Zn 1.82 -0.66 1.14; Zn -1.86 0.33 -1.59; Ga 0.60 2.37 -1.05; O -0.37 1.36 -2.40; O 1.15 2.60 0.65; O 0.71 -2.10 1.97; O -2.90 -0.62 -0.25; O -1.82 0.19 2.41; O 2.93 -0.76 -0.44; O -2.43 1.98 -0.29; O 0.48 -2.96 -0.98; Ga -2.93 0.75 0.99; Ga -0.14 -3.20 0.72", "imaginary_wavenumber_cm⁻¹": 48}, "end": {"it_is": "a chloride ion", "its_anions": [{"atom": "Cl", "its_metals_(and_how_many_O_each_has)": "Zn at 2.31 Å (3 O), Ga at 2.44 Å (4 O), Ga at 2.69 Å (4 O)", "Bader_charge_e": -0.67}]}, "end_over_the_start_eV": {"r²SCAN": -0.67, "HSE06": -0.67, "DD-PBE0": -0.66, "HISS": -0.58, "HSE06, relaxed": -0.67}, "barrier_eV": {"r²SCAN": 0.3, "HSE06": 0.32, "DD-PBE0": 0.33, "HISS": 0.34, "HSE06, relaxed": 0.33}, "barrier's_range_across_methods": {"eV": 0.04, "percent_of_their_mean": 12}, "repeats": [{"method": "r²SCAN in VASP 6.6.1, with its usual PAW potentials (In_d, Ga_d, Zn, O and Cl), at 600 eV and at the same k-point and structures. Where a filled level lies within 0.5 eV of the conduction edge, the lower of a singlet and a triplet is taken. A charged cell's PBEsol start warns of BRMIX, as it begins from neutral atoms.", "barrier_eV": 0.31}], "zero-point_change_eV": 0.0, "rates": {"100 °C": {"prefactor_THz": 2.6, "log10_of_the_rate_per_second": {"r²SCAN": 8.3, "HSE06": 8.1, "DD-PBE0": 8.0, "HISS": 7.8, "HSE06, relaxed": 7.9}, "range_in_decades": 0.5}, "250 °C": {"prefactor_THz": 2.7, "log10_of_the_rate_per_second": {"r²SCAN": 9.5, "HSE06": 9.3, "DD-PBE0": 9.3, "HISS": 9.1, "HSE06, relaxed": 9.2}, "range_in_decades": 0.4}, "400 °C": {"prefactor_THz": 2.8, "log10_of_the_rate_per_second": {"r²SCAN": 10.2, "HSE06": 10.0, "DD-PBE0": 10.0, "HISS": 9.9, "HSE06, relaxed": 9.9}, "range_in_decades": 0.3}}}, {"hop": "Cl moves to another place", "its_move_Å": 3.26, "its_metals": {"kept": "none", "lost": "GaZn2", "gained": "In2Ga"}, "saddles_on_the_way": 1, "film's_change": {"furthest_move": "Cl by 3.26 Å", "move_over_0.5_Å": "1 Cl, 15 O, 4 Ga, 3 Zn and 3 In", "bonds_broken": "8 In–O, 4 Ga–O and 5 Zn–O", "bonds_made": "3 In–O, 2 Ga–O and 3 Zn–O"}, "saddle": {"its_unstable_mode_moves_most": "Cl", "its_anions": [{"atom": "Cl", "its_metals_(and_how_many_O_each_has)": "Ga at 2.39 Å (4 O), In at 2.44 Å (4 O), Zn at 2.54 Å (4 O), In at 2.75 Å (5 O)", "Bader_charge_e": -0.67}], "atoms_within_3.5_Å_of_the_moving_Cl_xyz": "Cl 0.00 0.00 0.00; Ga 1.67 -1.18 -1.25; In -1.58 -0.05 1.85; Zn -0.18 2.53 -0.03; O 2.49 -0.98 0.43; O -1.13 1.82 -1.68; O -1.42 1.91 1.35; O 0.18 -2.10 -1.76; In -2.14 -0.14 -1.72; Ga 1.63 -1.09 2.06; O 1.93 0.44 -2.13; O -0.08 -1.30 2.64; O -3.13 -0.29 0.39; In 0.34 1.29 -3.19", "imaginary_wavenumber_cm⁻¹": 76}, "end": {"it_is": "a chloride ion", "its_anions": [{"atom": "Cl", "its_metals_(and_how_many_O_each_has)": "In at 2.45 Å (5 O), In at 2.51 Å (5 O), Ga at 2.66 Å (4 O)", "Bader_charge_e": -0.65}]}, "end_over_the_start_eV": {"r²SCAN": 1.57, "HSE06": 1.45, "DD-PBE0": 1.42, "HISS": 1.31, "HSE06, relaxed": 1.45}, "barrier_eV": {"r²SCAN": 2.54, "HSE06": 2.5, "DD-PBE0": 2.51, "HISS": 2.61, "HSE06, relaxed": 2.51}, "barrier's_range_across_methods": {"eV": 0.11, "percent_of_their_mean": 5}, "zero-point_change_eV": -0.02, "rates": {"100 °C": {"prefactor_THz": 9.3, "log10_of_the_rate_per_second": {"r²SCAN": -21.3, "HSE06": -20.8, "DD-PBE0": -21.0, "HISS": -22.3, "HSE06, relaxed": -20.9}, "range_in_decades": 1.6}, "250 °C": {"prefactor_THz": 9.2, "log10_of_the_rate_per_second": {"r²SCAN": -11.5, "HSE06": -11.1, "DD-PBE0": -11.2, "HISS": -12.2, "HSE06, relaxed": -11.2}, "range_in_decades": 1.1}, "400 °C": {"prefactor_THz": 9.1, "log10_of_the_rate_per_second": {"r²SCAN": -6.1, "HSE06": -5.7, "DD-PBE0": -5.9, "HISS": -6.6, "HSE06, relaxed": -5.8}, "range_in_decades": 0.9}}, "notes": ["Much of the cell rearranges on the way, so its barrier and prefactor may depend strongly on the cell's size."]}], "barriers_of_the_other_hops_that_were_found,_in_r²SCAN_at_the_lower_cutoff_eV": [2.86], "notes": ["r²SCAN's search also met a minimum 0.67 eV under the start, with the defect 2.4 Å away and 9 of the atoms moved by over 0.5 Å."]}], "note_on_the_runs": "A run of rough relaxations has up to four, with the time of all and the steps of the longest.", "run_times": ["rough r²SCAN relaxations of a search, in our DFT code, 6 runs (175 atoms): 190 to 1,510 s each on 4 vCPUs (AMD EPYC 9755, Intel Xeon).", "rough r²SCAN bands, with their saddles and descents, in our DFT code, 30 runs (175 atoms): 362 to 6,480 s each on 4 vCPUs (AMD EPYC, AMD EPYC 9755, Intel Xeon).", "r²SCAN saddle search and single point, in our DFT code, 2 runs (175 atoms): 311 to 382 s each on 8 vCPUs (AMD EPYC 9755).", "single points in HSE06, DD-PBE0, HISS, with the search for lower states, in our DFT code, 4 runs (175 atoms): 40 to 46 s each on one H100.", "HSE06 saddle search and single point, in our DFT code, 2 runs (175 atoms): 33 to 48 s each on one H100.", "r²SCAN relaxation and single point, in our DFT code, 2 runs (175 atoms): 278 to 364 s each on 8 vCPUs (AMD EPYC 9755).", "HSE06 relaxation and single point, in our DFT code, 2 runs (175 atoms): 22 to 24 s each on one H100.", "the whole cell's rough r²SCAN force constants, by finite differences, in our DFT code, 3 runs (175 atoms): 183 to 214 s each on one H100."]}